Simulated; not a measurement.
{"film": "amorphous In–Ga–Zn oxide (In:Ga:Zn = 5:1:3)", "defect": "an added N₂ molecule", "series": "N₂ molecules in amorphous In–Ga–Zn oxide (In:Ga:Zn = 5:1:3), from site to site", "method": "Plane-wave PAW DFT in our DFT code, at the one k-point (¼, ¼, ¼) and at the film's own fixed lattice. r²SCAN found the structures, with the middle of a smooth cutoff at 330 eV in the searches and then at 540 eV. HSE06, DD-PBE0 and HISS are single points at those structures, at 510 eV. DD-PBE0 has 1/ε∞ = 0.255 of exact exchange, by the film's calculated ε∞, and HISS is a double range-separated hybrid. An even number of electrons was relaxed without spin, and then tested for a lower magnetic state in r²SCAN, but not in the hybrids. \"HSE06, relaxed\" is no single point, but has each structure converged again in HSE06. At each charge DFT relaxed starting structures about the site. Where a first round of those gave a form of the wanted sort, with an even number of electrons, a learned potential proposed more. The lowest form of that sort was taken, which needn't be the lowest in the cell. Where hops were searched, it then settled, step by step, into any lower minimum that it reaches with its charge kept, either over less than 0.2 eV or, if that minimum is no hop away, by a way no higher than its lowest hop. The film wasn't annealed about it. Only whole, neutral N₂ was searched. The first starts lay within about 3.5 Å of the chosen O, and were followed wherever they relaxed to. No dispersion correction was added, which would lower a molecule's energy in the film. Its turning and rattling are treated as harmonic vibrations, which is crude in a wide void. A hop moves the defect by over 1.5 Å, or changes which anions are bonded to each other. It keeps its charge all the way, and in r²SCAN has a barrier back of at least 0.15 eV. Ways on which the charge leaves for a band weren't aimed at, and don't count. A hop may only cross the void that it's in, and leaving that can take several times as much, so the lowest doesn't show how mobile it is. It starts beside its cell's widest void, so the barriers to leaving that are probably higher than those between narrower places. A hop's barrier is r²SCAN's highest saddle over the start, with no zero-point energy or correction for images. Where it has several, those within 0.1 eV of that one were tested too, and some lower ones, as where its prefactor is large. Its rate adds the waiting time over any of them that lengthens the wait by a quarter or more in some method. An untested one may still be the slowest. A rate is along that one way, and counts no time in any minimum but the start. A hop's end may fall further. A single hop may be undone, so these aren't the activation energies of diffusion. Climbing-image nudged elastic bands (NEBs) ran towards the likeliest neighbouring minima. A saddle was sought at each hump, and any that converged was relaxed down both sides, until saddles, or NEBs with no hump, joined the two ends, or a few rounds had run. The lowest hops found are given, with each sort of end in turn. Rates are from harmonic transition-state theory with quantum modes and no thermal expansion, times Skodje and Truhlar's tunnelling factor for a parabolic barrier. A prefactor is one saddle's rate divided by exp(−barrier/kT), so it includes the zero-point energy, which the barrier leaves out. Every method's rate has r²SCAN's prefactor, in which any other mode within 15 cm⁻¹ of zero counts as 15. The modes are the whole cell's, at the lower cutoff. Structures and charges are r²SCAN's. A way that was still unjoined after a few rounds of NEBs was dropped, unless those put it under every joined hop, in which case more were run. In, Ga and Zn count as bonded to O, F or N within 2.65, 2.35 and 2.5 Å, and to Cl within 0.35 more. Two anions are bonded within 2.1 Å, or 2.3 with Cl. A metal's count of O leaves out an added O₂. Its bond to O is broken or made if it passes that length by 0.15 Å on both sides.", "film's_making": "The film is modelled by 6 cubic, periodic and stoichiometric cells of 168 atoms, with no surface and no hydrogen of their own. A learned potential cooled each from a melt, at 10 K/ps from 1,900 to 700 K, at no pressure. 2 more of this film's cells were dropped for beginning to crystallise. r²SCAN relaxed the cells to zero pressure, though a cube keeps a shear stress of about 1 GPa, and aged them: it put a vacancy (neutral, and +2) or a proton at each O, or a hydride beside each metal atom, relaxed, undid that and relaxed again, and kept any form that was over 0.04 eV lower with no O–O or metal–metal bond. A wider search can still find lower ones. A sputtered or ALD film isn't made so, and its structure may differ.", "known_errors": "At 14 sites of seven such defects in two compositions, r²SCAN's search was repeated with about twice the starts and paths. Two, of F and Cl in an O's place, found lower starts and hadn't ended. Of the others' 14 lowest barriers, eight stayed within 0.05 eV, and six fell, by 3 to 23%, so a lower hop is often missed. Converged again in cells four times as large, in r²SCAN at the lower cutoff, 13 barriers moved by 0.06 eV (root mean square; 4% of their mean), and one of them by about 20%. Another, which moves 26 atoms, didn't converge there. At the same structures, 94 r²SCAN barriers, none of them O₂'s, differed in VASP by 0.05 eV (root mean square; 4% of their mean), and the oxide ion's by 9%. Against the RPA at the same structures, 131 barriers of F, Cl, N₂ and the oxide ion differed by 8% in r²SCAN, 4% in HSE06, 5% in DD-PBE0 and 14% in HISS (root mean squares, over their mean of 1.3 eV). These defects' prefactors weren't tested, and nor was the harmonic approximation.", "lab_check": "We know of no measured barrier or rate that is surely this defect's, so these values are unchecked.", "cell": {"atoms": "In40 Ga8 Zn24 O96", "side_Å": 12.89, "film's_density_g/cm³": 6.31}, "site": "cell 1, site 89, an O that was chosen beside its cell's widest void", "charges": [{"charge": "0", "start": {"it_is": "an N₂ molecule", "bonds": ["N–N at 1.098 Å"], "its_anions": [{"atom": "N", "its_metals_(and_how_many_O_each_has)": "none", "Bader_charge_e": -0.05}, {"atom": "N", "its_metals_(and_how_many_O_each_has)": "Zn at 2.40 Å (5 O)", "Bader_charge_e": -0.08}]}, "search": "12 relaxations at neighbouring places, 8 NEBs and 4 saddles, some of which may be the same", "hops": [{"hop": "N₂ moves to another place", "its_move_Å": 3.28, "saddles_on_the_way": 1, "film's_change": {"furthest_move": "N by 3.40 Å", "move_over_0.5_Å": "2 N"}, "saddle": {"its_unstable_mode_moves_most": "N", "bonds": ["N–N at 1.101 Å"], "its_anions": [{"atom": "N", "its_metals_(and_how_many_O_each_has)": "none", "Bader_charge_e": -0.03}, {"atom": "N", "its_metals_(and_how_many_O_each_has)": "Zn at 2.38 Å (4 O)", "Bader_charge_e": -0.07}], "atoms_within_3.5_Å_of_the_moving_N_xyz": "N 0.00 0.00 0.00; N -1.08 -0.23 0.01; O 0.94 -2.01 0.99; Zn -1.13 1.05 -2.00; O -0.70 2.41 -0.68; In -0.20 2.06 1.75; O -0.73 -1.71 -2.12; O -0.94 0.31 2.66; O 0.79 0.78 -2.63; O 1.81 0.99 2.15; In -0.42 -3.04 -0.36; In 1.11 -0.88 2.86; Zn 2.38 -2.11 -0.28; Zn -1.90 -1.35 2.40; O -2.23 -2.55 0.85", "imaginary_wavenumber_cm⁻¹": 64}, "end": {"it_is": "an N₂ molecule", "bonds": ["N–N at 1.098 Å"], "its_anions": [{"atom": "N", "its_metals_(and_how_many_O_each_has)": "Zn at 2.38 Å (5 O)", "Bader_charge_e": -0.05}, {"atom": "N", "its_metals_(and_how_many_O_each_has)": "Zn at 2.49 Å (4 O)", "Bader_charge_e": -0.07}]}, "end_over_the_start_eV": {"r²SCAN": 0.02, "HSE06": 0.04, "DD-PBE0": 0.04, "HISS": 0.07, "HSE06, relaxed": 0.04}, "barrier_eV": {"r²SCAN": 0.33, "HSE06": 0.28, "DD-PBE0": 0.28, "HISS": 0.24, "HSE06, relaxed": 0.27}, "barrier's_range_across_methods": {"eV": 0.09, "percent_of_their_mean": 33}, "zero-point_change_eV": 0.01, "rates": {"100 °C": {"prefactor_THz": 1.7, "log10_of_the_rate_per_second": {"r²SCAN": 7.8, "HSE06": 8.5, "DD-PBE0": 8.5, "HISS": 9.0, "HSE06, relaxed": 8.6}, "range_in_decades": 1.3}, "250 °C": {"prefactor_THz": 1.8, "log10_of_the_rate_per_second": {"r²SCAN": 9.1, "HSE06": 9.6, "DD-PBE0": 9.6, "HISS": 10.0, "HSE06, relaxed": 9.7}, "range_in_decades": 0.9}, "400 °C": {"prefactor_THz": 1.9, "log10_of_the_rate_per_second": {"r²SCAN": 9.8, "HSE06": 10.2, "DD-PBE0": 10.2, "HISS": 10.5, "HSE06, relaxed": 10.2}, "range_in_decades": 0.7}}}], "barriers_of_the_other_hops_that_were_found,_in_r²SCAN_at_the_lower_cutoff_eV": [1.47, 2.27]}], "note_on_the_runs": "A run of rough relaxations has up to four, with the time of all and the steps of the longest.", "run_times": ["rough r²SCAN relaxations of a search, in our DFT code, 3 runs (170 atoms): 756 to 1,406 s each on 4 vCPUs (AMD EPYC, Intel Xeon).", "rough r²SCAN bands, with their saddles and descents, in our DFT code, 8 runs (170 atoms): 233 to 3,450 s each on 4 vCPUs (AMD EPYC, Intel Xeon).", "r²SCAN saddle search and single point, in our DFT code (170 atoms): 830 s on 8 vCPUs (Intel Xeon).", "single points in HSE06, DD-PBE0, HISS, with the search for lower states, in our DFT code, 2 runs (170 atoms): 734 to 922 s each on 16 vCPUs (AMD EPYC).", "HSE06 saddle search and single point, in our DFT code (170 atoms): 988 s on 16 vCPUs (AMD EPYC).", "r²SCAN relaxation and single point, in our DFT code (170 atoms): 705 s on 8 vCPUs (Intel Xeon).", "HSE06 relaxation and single point, in our DFT code (170 atoms): 454 s on 16 vCPUs (AMD EPYC).", "the whole cell's rough r²SCAN force constants, by finite differences, in our DFT code, 2 runs (170 atoms): 240 to 251 s each on one H100."]}